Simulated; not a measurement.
{"series": "Adsorption of the dimethylaminosilanes on hydroxylated rutile SnO₂(110), with 4.7 terminal OH and 4.7 bridging OH per nm²", "what_changes": "the number of amino groups", "about": "These values are gathered from the members' own records, and the series may have further members that aren't given here. A pair of members is compared in the methods that have both. The methods disagree on it if two put it in opposite orders, each by more than any stated margin, and it's otherwise too close to tell if one is within that margin. Signs are counted likewise. A percentage is null where the mean size is within the margin. Agreement between methods doesn't show that they're right.", "quantities": [{"quantity": "adsorption energy, in eV", "methods_and_checks": ["Plane-wave PAW DFT, with one adsorbate in a periodic slab's cell. A learned potential proposed the poses, r²SCAN+rVV10 relaxed the best, and the other functionals took its lowest structure, which they relaxed again on metals and left as it was elsewhere, so another form may be lower in them. Each value is for the lowest structure found in which the adsorbate stays whole, counted from the clean slab and the free adsorbate, and is negative for binding. A member that reacted in every start, or in effect in its lowest structure, is missing. Reactions weren't searched for and no barrier was calculated, so a member with no remark on a lower product may be only metastable too. Members can also differ in their cell, as each one's coverage shows, and unlike surfaces in their slab's thickness and in how fully they're ended."], "members": [{"member": "SiH4", "note": "0.8 per nm²; no bond to the surface; its class is unchecked against measurements", "r²SCAN+rVV10": -0.25, "rev-vdW-DF2": -0.21, "RPBE-D3": -0.22, "HSE06-D3": -0.31, "ωB97M-V": -0.27}, {"member": "SiH3(NMe2)", "note": "0.8 per nm²; hydrogen-bonded; its class is unchecked against measurements", "r²SCAN+rVV10": -0.66, "rev-vdW-DF2": -0.55, "RPBE-D3": -0.57, "HSE06-D3": -0.7, "ωB97M-V": -0.66}, {"member": "SiH(NMe2)3", "note": "0.8 per nm²; hydrogen-bonded; the search also met a lower product of a reaction, at -1.21 eV in r²SCAN+rVV10; that product may have a partly filled band, so its energy may depend more than usual on the coverage; its class is unchecked against measurements; its own record has a doubt", "r²SCAN+rVV10": -0.81, "rev-vdW-DF2": -0.7, "RPBE-D3": -0.72, "HSE06-D3": -0.81, "ωB97M-V": -0.8}], "agreement": {"margin": 0.05, "all methods": {"on_each_member's_sign": {"agree": 3, "disagree": 0}, "on_each_pair's_order": {"agree": 3, "disagree": 0}}, "rev-vdW-DF2 against r²SCAN+rVV10": {"on_each_member's_sign": {"agree": 3, "disagree": 0}, "on_each_pair's_order": {"agree": 3, "disagree": 0}, "mean_difference": 0.0867, "mean_absolute_difference_as_percent_of_the_mean_size": 15.1, "mean_absolute_difference_in_changes_between_members_as_percent_of_their_mean_size": 12.5}, "RPBE-D3 against r²SCAN+rVV10": {"on_each_member's_sign": {"agree": 3, "disagree": 0}, "on_each_pair's_order": {"agree": 3, "disagree": 0}, "mean_difference": 0.07, "mean_absolute_difference_as_percent_of_the_mean_size": 12.2, "mean_absolute_difference_in_changes_between_members_as_percent_of_their_mean_size": 10.7}, "HSE06-D3 against r²SCAN+rVV10": {"on_each_member's_sign": {"agree": 3, "disagree": 0}, "on_each_pair's_order": {"agree": 3, "disagree": 0}, "mean_difference": -0.0333, "mean_absolute_difference_as_percent_of_the_mean_size": 5.8, "mean_absolute_difference_in_changes_between_members_as_percent_of_their_mean_size": 10.7}, "ωB97M-V against r²SCAN+rVV10": {"on_each_member's_sign": {"agree": 3, "disagree": 0}, "on_each_pair's_order": {"agree": 3, "disagree": 0}, "mean_difference": -0.00333, "mean_absolute_difference_as_percent_of_the_mean_size": 1.7, "mean_absolute_difference_in_changes_between_members_as_percent_of_their_mean_size": 5.4}}}]}